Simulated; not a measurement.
{"property": "segregation of a dopant, solute or vacancy to a planar fault", "host": "Rh", "host_structure": "fcc", "fault": "intrinsic stacking fault on (1 1 1)", "guest": "interstitial B", "series": ["Interstitials at the intrinsic stacking fault on (1 1 1) in fcc Rh"], "definition": "A segregation energy is that of the cell with the guest at a site, less that with it at the reference, 11.0 Å from the fault's middle. A negative one means that the fault binds the guest.", "method": "r²SCAN, with plane waves and PAW, in a fixed periodic cell of 132 sites, in which the faults lie 24 Å apart and the guest 9.3 Å from its images. The learned potential PET-MAD, which knows no charge, relaxed 12 starts, in the empty spheres near the fault and far from it. r²SCAN relaxed every atom from 4 starts, among them the potential's lowest forms, keeping each start's symmetry. The plane waves faded out smoothly about a cutoff of 450 eV, with Gaussian smearing of 0.2 eV, and energies are taken to zero width. It was relaxed on 4×4×1 k-points, and its energy is on 7×7×2. The DFT code's search for lower electronic states ran on each final structure, on the coarser mesh, and included magnetic ones. PBEsol and RPBE repeated the main sites as single points on r²SCAN's structures, at 360 and 360 eV. The structures were scaled by 0.995 for PBEsol and 1.014 for RPBE, which brings the pure host to that functional's own volume. There is no spin–orbit coupling, and no vibration or temperature. Neighbours are listed out to 3.28 Å, or to 1.22 times the nearest one's distance if that is more.", "known_errors": "These segregation energies haven't been checked against measurements. Wider or longer cells, or denser k-meshes, moved the energies of ten substitutional solutes in nonmagnetic elemental metals by 0.005 eV (5%) on average, and at most by 0.02. Larger cells weren't tried in compounds. A search with three times the starts and no symmetry changed one of 13 cases drawn at random, none of them an interstitial, by over 0.01 eV. That was Ni in TiN, by 0.06, which can leave its site in several directions. A metal's expansion is an estimate, corrected by the finer mesh's stress and a guessed stiffness, and can differ by 0.05 Å from its relaxed structure's.", "segregation_energy_on_the_lowest_site_found_in_the_fault's_own_layers_eV": {"r2SCAN": 0.235, "PBEsol": 0.255, "RPBE": 0.226}, "agreement": "The methods agree on the sign. They span 0.029, or 12% of their mean size.", "lowest_site_near_the_fault": {"height_ang": 4.39, "segregation_energy_eV": {"r2SCAN": 0.023, "PBEsol": 0.019, "RPBE": 0.017}}, "sites": [{"height_ang": 0.0, "segregation_energy_eV": {"r2SCAN": 0.437}, "r2SCAN": {"neighbours_ang": "6 Rh at 2.024", "bader_charge_e": 0.27, "segregation_on_the_coarser_mesh_eV": 0.4}}, {"height_ang": 2.26, "segregation_energy_eV": {"r2SCAN": 0.235, "PBEsol": 0.255, "RPBE": 0.226}, "r2SCAN": {"neighbours_ang": "3 Rh at 2.011, 3 Rh at 2.041, 1 Rh at 3.277", "bader_charge_e": 0.3, "segregation_on_the_coarser_mesh_eV": 0.207}}, {"height_ang": 4.39, "segregation_energy_eV": {"r2SCAN": 0.023, "PBEsol": 0.019, "RPBE": 0.017}, "r2SCAN": {"neighbours_ang": "6 Rh at 2.029", "bader_charge_e": 0.31, "segregation_on_the_coarser_mesh_eV": -0.012}}, {"height_ang": -10.97, "role": "the reference", "stands_at_eV": 0.0, "r2SCAN": {"neighbours_ang": "6 Rh at 2.028", "bader_charge_e": 0.31}}], "relaxation_volume_at_the_reference_from_the_cell's_pressure_r2SCAN_ang3": 8.8, "clean_fault_r2SCAN": {"energy_mJ_per_m2": 248, "expansion_along_the_normal_ang": 0.0, "volume_for_each_site_ang3": 13.73}, "perfect_crystal_r2SCAN": {"space_group": "Fm-3m (225)", "unstrained_cell_to_which_the_indices_refer": {"a_ang": 3.801, "b_ang": 3.801, "c_ang": 3.801, "alpha": 90.0, "beta": 90.0, "gamma": 90.0}, "bulk_modulus_at_fixed_shape_and_sites_GPa": 281}, "structures_r2SCAN": {"about": "The atoms are those nearest the guest, in Å from it, with z along the fault's normal.", "cell_ang": [[8.063, -4.655, 0.0], [0.0, 9.311, 0.0], [0.0, 0.0, 24.144]], "at_a_height_of_2.26_ang": ["B 0.000 0.000 0.000", "Rh -1.440 0.831 1.132", "Rh 1.440 0.831 1.132", "Rh 0.000 -1.663 1.132", "Rh 0.000 1.632 -1.226", "Rh -1.413 -0.816 -1.226", "Rh 1.413 -0.816 -1.226", "Rh 0.000 0.000 3.277", "Rh 0.000 3.127 1.052", "Rh -2.708 -1.564 1.052", "Rh 2.708 -1.564 1.052", "Rh 2.706 1.562 -1.164", "Rh 0.000 -3.125 -1.164", "Rh -2.706 1.562 -1.164", "Rh -1.349 0.779 -3.397", "Rh 1.349 0.779 -3.397", "Rh 0.000 -1.557 -3.397", "Rh -2.696 -0.011 3.260", "Rh -1.338 2.340 3.260", "Rh 1.338 2.340 3.260", "Rh 2.696 -0.011 3.260", "Rh -1.358 -2.329 3.260", "Rh 1.358 -2.329 3.260", "Rh 1.358 -3.888 1.040", "Rh -2.688 3.120 1.040", "Rh 2.688 -3.108 -1.162", "Rh -1.347 3.881 -1.162", "Rh 0.000 3.132 -3.420", "Rh -2.713 -1.566 -3.420", "Rh 2.713 -1.566 -3.420"], "at_the_reference": ["B 0.000 0.000 0.000", "Rh -1.431 -0.826 -1.177", "Rh 0.000 1.652 -1.177", "Rh 1.431 -0.826 -1.177", "Rh 1.430 0.826 1.178", "Rh 0.000 -1.651 1.178", "Rh -1.430 0.826 1.178", "Rh -2.708 -1.564 1.112", "Rh 2.708 -1.564 1.112", "Rh 0.000 3.127 1.112", "Rh 2.709 1.564 -1.113", "Rh 0.000 -3.128 -1.113", "Rh -2.709 1.564 -1.113", "Rh 0.000 0.000 -3.337", "Rh 0.000 0.000 3.338", "Rh -1.357 3.886 -1.100", "Rh 1.356 -3.886 1.100", "Rh 2.687 -3.118 -1.100", "Rh -2.687 3.117 1.100", "Rh 1.355 2.328 -3.319", "Rh 2.694 0.010 -3.319", "Rh -1.339 -2.338 -3.319", "Rh 1.339 -2.338 -3.319", "Rh -2.694 0.010 -3.319", "Rh -1.355 2.328 -3.319", "Rh 1.339 2.338 3.319", "Rh 2.695 -0.010 3.319", "Rh -1.356 -2.329 3.319", "Rh 1.356 -2.329 3.319", "Rh -2.695 -0.010 3.319"]}, "run_times": ["r²SCAN relaxation of the perfect crystal, in the DFT code (1 atoms): 13 s on 8 vCPUs (AMD EPYC).", "r²SCAN relaxation of a fault, with single points of it and of the perfect crystal, in the DFT code (11 atoms): 267 s on 16 vCPUs (AMD EPYC).", "a search of a guest's sites and forms on the learned potential PET-MAD (132 atoms): 98 s on 16 vCPUs (AMD EPYC).", "r²SCAN runs of the wide cell without a guest, in the DFT code, 2 runs (132 atoms): 108 to 260 s each on 16 vCPUs (AMD EPYC).", "r²SCAN relaxation and single point of a guest at one site, in the DFT code, 4 runs (133 atoms): 1,277 to 2,361 s each on 16 vCPUs (AMD EPYC, Intel Xeon).", "PBEsol search for the perfect crystal's volume, in the DFT code (1 atoms): 7 s on 8 vCPUs (AMD EPYC).", "PBEsol single points on r²SCAN's structures, in the DFT code, 3 runs (133 atoms): 897 to 986 s each on 16 vCPUs (AMD EPYC).", "RPBE search for the perfect crystal's volume, in the DFT code (1 atoms): 8 s on 8 vCPUs (AMD EPYC).", "RPBE single points on r²SCAN's structures, in the DFT code, 3 runs (133 atoms): 845 to 1,065 s each on 16 vCPUs (AMD EPYC)."]}